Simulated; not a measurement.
{"material": "P6₃mc CdS(10-10) on I4₁/a BaMoO₄(101)", "family": "junctions of semiconductors and insulators", "design": {"substrate": "BaMoO4", "film": "CdS", "fit": 1}, "method": "One abrupt interface between two stoichiometric slabs in vacuum, at 0 K, with the film strained to the substrate. Indices are on the axes of each space group's standard setting. Each crystal was relaxed beforehand in r²SCAN+rVV10 in VASP. The learned potential PET-MAD ranked its faces and endings, and with D3 chose the arrangement, and but for magnetic metals and some other magnets set the film's thinning and inner displacements and each slab's far face, which DFT holds as they are. r²SCAN+rVV10 in our DFT code (PAW, 480 eV, dipole correction) relaxed up to 6 Å on each side of the interface, and the same atoms of each slab alone, for up to three pairs of endings. The values are those of the pair with the highest work of separation less the cost of its two cuts, which is the potential's less what the bare slabs gain in DFT. Band edges are those of the unstrained bulk crystals in HSE06, plus any spin–orbit shift from r²SCAN in VASP, lined up by the atoms' potentials in each slab's middle, and followed to the interface along any field there.", "check_against_measurements": {"summary": "The valence offsets were compared with published measurements on 103 pairs, whatever face was measured, and the conduction offsets on 40, many of them derived from measured gaps. They were 0.91 and 0.93 eV off (root mean square). Half of the valence offsets were within 0.38 eV, but 19 missed by over 1 eV, and the worst by 3.9 eV. Sorted afterwards, those with a face that is said to be made neutral by a partly filled plane, or with a warning of a field, did no better than predicting no change, and those with a gap of over 6 eV were about 1.2 eV off. The work and the dipole are unchecked. About a fifth of the library was added after this comparison: most of its magnets, ordered alloys and semimetals, every crystal of over 24 atoms, and those with Pr, Nd or a noble gas.", "properties": {"valence offset": {"bar": "missed, with a mean error in a change of 0.92 eV, against a bar of 0.35 and 1.76 for predicting no change", "least_change_taken_as_resolved": "0.95 eV"}, "conduction offset": {"bar": "missed, with a mean error in a change of 0.70 eV, against a bar of 0.35 and 1.42 for predicting no change", "least_change_taken_as_resolved": "0.95 eV"}}}, "known_limit": "Our DFT code often warns that a k-mesh, which is shifted off Γ, lacks the crystal's symmetry. For 107 bulk crystals with that warning, the HSE06 gaps were within 0.1 eV of VASP's. Its effect on the slabs is untested.", "warnings": ["Nothing tests how far the two crystals would react in time, or whether this interface could be grown. Other faces, endings or oxygen contents can give very different values."], "substrate": {"formula": "BaMoO4", "space_group": "I4_1/a", "lattice_lengths_A": [5.588, 5.588, 12.626], "face": "(101)", "cells_in_the_ending": 1, "outer_planes_before_relaxing": "BaO, O at 0.5 Å, O at 1.0 Å, MoO at 1.4 Å", "on_the_relaxed_bare_face": "each element's outermost atom lies at a depth of 0.0 Å for O, 0.1 Å for Ba and 1.1 Å for Mo", "hse06_gap_eV": 5.52, "r2scan_rvv10_gap_without_spin_orbit_coupling_eV": 4.45, "spin_orbit_coupling_included": true, "bare_ionisation_energy_eV": 6.62, "bare_electron_affinity_eV": 1.09}, "film": {"formula": "CdS", "space_group": "P6_3mc", "lattice_lengths_A": [4.149, 4.149, 6.761], "face": "(10-10)", "cells_in_the_ending": 1, "outer_planes_before_relaxing": "CdS, CdS at 1.2 Å", "on_the_relaxed_bare_face": "each element's outermost atom lies at a depth of 0.0 Å for S and 0.7 Å for Cd", "note": "The lattice lengths are the unstrained crystal's, and the bare levels the strained film's.", "hse06_gap_eV": 2.19, "r2scan_rvv10_gap_without_spin_orbit_coupling_eV": 1.59, "spin_orbit_coupling_included": true, "bare_ionisation_energy_eV": 6.72, "bare_electron_affinity_eV": 4.53}, "fit": "4 cells of CdS(10-10) on 3 of BaMoO₄(101), with [2-42-3] along [1-3-1], in 115.7 Å² and 240 atoms; the film is strained by +2.1% and +1.0% in the plane and −1.8% along its normal", "values": {"valence_offset_eV": 1.64, "conduction_offset_eV": -1.69, "work_of_separation_J_per_m2": 0.55, "shortest_distance_across_A": 2.26, "interface_dipole_eV": 1.75, "alignment": "straddling (type I), with the lower conduction edge in CdS and the higher valence edge in CdS"}, "standard_errors": {}, "definitions": {"valence_offset_eV": "The film's valence edge less the substrate's.", "conduction_offset_eV": "The film's conduction edge less the substrate's.", "work_of_separation_J_per_m2": "The energy to part the interface into two relaxed slabs, with the film still strained.", "shortest_distance_across_A": "The shortest distance between an atom of the substrate and one of the film.", "interface_dipole_eV": "How far joining raises the film's levels against the substrate's, from where a common vacuum level puts them."}, "search": ["the learned potential PET-MAD, with D3's dispersion, relaxed 32 placings, and has a work of separation of 0.56 J/m² for this one", "BaMoO₄ ends, before relaxing and in one cell of its face, in BaO, O at 0.5 Å, O at 1.0 Å, MoO at 1.4 Å", "CdS ends, before relaxing and in one cell of its face, in CdS, CdS at 1.2 Å"], "other_endings": [], "bonding": "shortest distance across 2.26 Å (Cd–O, the film's atom first); contacts within 1.17 times their covalent radii and 0.7 Å of both atoms' shortest: Cd–O 2.6 per nm² at 2.26–2.33 Å, S–Ba 3.5 per nm² at 3.08–3.50 Å, Cd–Ba 1.7 per nm² at 3.69–3.77 Å", "structure": {"cell_A": [[8.382, 6.904, 0.0], [-8.382, 6.904, 0.0], [0.0, 0.0, 53.76]], "symbols": "Ba O O O Mo O O Mo O O O Ba Ba O O O Mo O O Mo O O O Ba Ba O O O Mo O O Mo O O O Ba Ba O O O Mo O O Mo O O O Ba Ba O O O Mo O O Mo O O O Ba Ba O O O Mo O O Mo O O O Ba Ba O O O Mo O O Mo O O O Ba Ba O O O Mo O O Mo O O O Ba Ba O O O Mo O O Mo O O O Ba Ba O O O Mo O O Mo O O O Ba Ba O O O Mo O O Mo O O O Ba Ba O O O Mo O O Mo O O O Ba Cd S Cd S Cd S Cd S Cd S Cd S Cd S Cd S Cd S Cd S Cd S Cd S Cd S Cd S Cd S Cd S Cd S Cd S Cd S Cd S Cd S Cd S Cd S Cd S Cd S Cd S Cd S Cd S Cd S Cd S Cd S Cd S Cd S Cd S Cd S Cd S Cd S Cd S Cd S Cd S Cd S Cd S Cd S Cd S Cd S Cd S Cd S Cd S", "substrate_atoms": 144, "positions_from_the_learned_potential_A": [[0.08, 8.84, 6.91], [-3.85, 6.78, 6.79], [0.6, 11.35, 7.08], [3.41, 10.13, 7.66], [0.05, 12.84, 7.86], [-1.33, 7.01, 8.12], [1.45, 8.73, 9.11], [2.79, 9.88, 9.28], [-3.49, 5.57, 9.44], [2.14, 11.34, 10.05], [-1.47, 9.27, 10.28], [0.01, 6.99, 10.55], [0.0, 11.04, 11.82], [1.5, 8.78, 12.06], [-7.69, 6.72, 12.31], [-4.9, 5.65, 12.79], [2.79, 8.15, 13.1], [-1.5, 9.34, 13.33], [1.5, 10.98, 14.14], [-5.59, 5.27, 14.38], [2.1, 7.77, 14.69], [-6.28, 6.7, 15.16], [-4.29, 4.64, 15.41], [0.0, 9.28, 15.65], [0.0, 13.3, 16.93], [1.5, 11.04, 17.17], [3.49, 8.98, 17.42], [0.69, 7.91, 17.9], [2.79, 10.41, 18.21], [-4.29, 4.7, 18.44], [-6.89, 6.34, 19.25], [0.0, 7.53, 19.49], [2.1, 10.03, 19.8], [-0.69, 8.96, 20.27], [-4.29, 6.9, 20.52], [0.0, 11.55, 20.76], [2.76, 8.68, 22.0], [-6.91, 6.45, 22.24], [-4.93, 4.39, 22.52], [0.71, 10.13, 23.18], [-5.65, 5.82, 23.32], [1.32, 6.96, 23.56], [-1.39, 8.69, 24.45], [-0.06, 9.83, 24.74], [-6.44, 5.49, 24.84], [-0.76, 11.29, 25.39], [1.04, 9.11, 25.98], [-2.79, 6.81, 25.71], [-5.51, 8.84, 6.91], [7.33, 6.78, 6.79], [3.39, 4.45, 7.08], [-2.18, 10.13, 7.66], [2.85, 5.93, 7.86], [-6.92, 7.01, 8.12], [-4.14, 8.73, 9.11], [-2.79, 9.88, 9.28], [-0.69, 12.48, 9.44], [4.93, 4.43, 10.05], [1.33, 2.36, 10.28], [-5.58, 6.99, 10.55], [2.79, 4.14, 11.82], [-4.09, 8.78, 12.06], [3.49, 6.72, 12.31], [6.28, 5.65, 12.79], [-2.79, 8.15, 13.1], [1.3, 2.44, 13.33], [4.29, 4.08, 14.14], [5.59, 5.27, 14.38], [-3.49, 7.77, 14.69], [4.9, 6.7, 15.16], [-1.5, 11.54, 15.41], [2.79, 2.38, 15.65], [2.79, 6.4, 16.93], [4.29, 4.14, 17.17], [-2.1, 8.98, 17.42], [-4.9, 7.91, 17.9], [-2.79, 10.41, 18.21], [-1.5, 11.6, 18.44], [4.29, 6.34, 19.25], [-5.59, 7.53, 19.49], [-3.49, 10.03, 19.8], [2.1, 2.06, 20.27], [6.89, 6.9, 20.52], [2.79, 4.64, 20.76], [-2.82, 8.67, 22.04], [4.28, 6.45, 22.18], [-2.13, 11.27, 22.46], [3.47, 3.14, 23.16], [5.57, 5.82, 23.23], [-4.37, 7.04, 23.61], [1.49, 1.71, 24.69], [2.87, 2.83, 24.8], [4.84, 5.48, 24.77], [2.24, 4.29, 25.48], [-4.22, 9.15, 25.94], [8.13, 6.94, 25.85], [5.67, 8.84, 6.91], [1.74, 6.78, 6.79], [-2.2, 4.45, 7.08], [0.62, 3.23, 7.66], [-2.74, 5.93, 7.86], [4.26, 7.01, 8.12], [-1.35, 1.82, 9.11], [0.0, 2.98, 9.28], [2.1, 5.57, 9.44], [-0.66, 4.43, 10.05], [4.12, 9.27, 10.28], [5.59, 6.99, 10.55], [-2.79, 4.14, 11.82], [-1.3, 1.88, 12.06], [-2.1, 6.72, 12.31], [0.69, 5.65, 12.79], [0.0, 1.25, 13.1], [4.09, 9.34, 13.33], [-1.3, 4.08, 14.14], [0.0, 5.27, 14.38], [-0.69, 0.87, 14.69], [-0.69, 6.7, 15.16], [1.3, 4.64, 15.41], [-2.79, 2.38, 15.65], [-2.79, 6.4, 16.93], [-1.3, 4.14, 17.17], [0.69, 2.08, 17.42], [6.28, 7.91, 17.9], [0.0, 3.51, 18.21], [1.3, 4.7, 18.44], [-1.3, 6.34, 19.25], [5.59, 7.53, 19.49], [-0.69, 3.13, 19.8], [4.9, 8.96, 20.27], [1.3, 6.9, 20.52], [-2.79, 4.64, 20.76], [0.03, 1.78, 22.07], [-1.34, 6.41, 22.34], [0.68, 4.35, 22.51], [-2.09, 3.12, 23.18], [0.01, 5.78, 23.33], [6.87, 7.02, 23.54], [4.0, 8.69, 24.37], [-3.03, 2.9, 24.66], [-0.64, 5.42, 24.91], [-3.67, 4.43, 25.18], [-2.13, 2.2, 26.07], [2.76, 6.84, 25.82], [-7.37, 6.62, 46.27], [1.01, 8.93, 46.97], [3.11, 9.65, 45.8], [-5.27, 5.36, 45.7], [7.3, 6.22, 43.28], [-1.08, 8.77, 43.34], [1.01, 9.63, 42.18], [1.01, 12.19, 42.2], [-7.37, 6.18, 39.82], [1.01, 8.74, 39.8], [3.11, 9.63, 38.65], [-5.28, 5.28, 38.67], [7.3, 6.18, 36.29], [-1.08, 8.74, 36.27], [1.01, 9.63, 35.12], [1.01, 12.19, 35.14], [-7.37, 6.18, 32.76], [1.01, 8.74, 32.74], [3.11, 9.62, 31.52], [-5.28, 5.27, 31.69], [7.24, 6.03, 29.38], [-1.25, 8.89, 29.0], [1.0, 9.79, 28.15], [0.99, 12.27, 28.24], [-3.18, 6.62, 46.27], [5.2, 8.93, 46.97], [-1.08, 2.74, 45.8], [-1.08, 5.36, 45.7], [-5.28, 6.22, 43.28], [3.11, 8.77, 43.34], [-3.18, 2.72, 42.18], [-3.18, 5.28, 42.2], [-3.18, 6.18, 39.82], [5.2, 8.74, 39.8], [-1.08, 2.72, 38.65], [-1.08, 5.28, 38.67], [-5.28, 6.18, 36.29], [3.11, 8.74, 36.27], [-3.18, 2.72, 35.12], [-3.18, 5.28, 35.14], [-3.18, 6.18, 32.76], [5.2, 8.74, 32.74], [-1.1, 2.72, 31.6], [-1.07, 5.28, 31.68], [-5.31, 6.18, 29.31], [3.18, 8.8, 29.07], [-2.97, 2.86, 28.14], [-3.16, 5.32, 28.37], [5.21, 6.62, 46.27], [-3.18, 8.93, 46.97], [-1.08, 9.65, 45.8], [-1.08, 12.27, 45.7], [3.11, 6.22, 43.28], [-5.28, 8.77, 43.34], [-3.18, 9.63, 42.18], [5.2, 5.28, 42.2], [5.2, 6.18, 39.82], [-3.18, 8.74, 39.8], [-1.08, 9.63, 38.65], [-1.08, 12.19, 38.67], [3.11, 6.18, 36.29], [-5.28, 8.74, 36.27], [-3.18, 9.63, 35.12], [5.2, 5.28, 35.14], [5.2, 6.18, 32.76], [-3.18, 8.74, 32.74], [-1.1, 9.55, 31.49], [-1.1, 12.11, 31.74], [3.19, 6.22, 29.41], [-5.25, 8.81, 29.17], [-3.39, 10.04, 27.88], [5.19, 5.6, 27.99], [1.01, 6.62, 46.27], [1.01, 2.03, 46.97], [3.11, 2.74, 45.8], [3.11, 5.36, 45.7], [-1.08, 6.22, 43.28], [-1.08, 1.87, 43.34], [1.01, 2.72, 42.18], [1.01, 5.28, 42.2], [1.01, 6.18, 39.82], [1.01, 1.83, 39.8], [3.11, 2.72, 38.65], [3.11, 5.28, 38.67], [-1.08, 6.18, 36.29], [-1.08, 1.83, 36.27], [1.01, 2.72, 35.12], [1.01, 5.28, 35.14], [1.01, 6.18, 32.76], [1.01, 1.83, 32.74], [3.12, 2.67, 31.6], [3.11, 5.24, 31.71], [-1.09, 6.34, 29.37], [-0.95, 1.78, 29.22], [1.05, 3.19, 28.65], [1.02, 5.58, 28.23]], "relaxed_positions_A": [[0.08, 8.84, 6.91], [-3.85, 6.78, 6.79], [0.6, 11.35, 7.08], [3.41, 10.13, 7.66], [0.05, 12.84, 7.86], [-1.33, 7.01, 8.12], [1.45, 8.73, 9.11], [2.79, 9.88, 9.28], [-3.49, 5.57, 9.44], [2.14, 11.34, 10.05], [-1.47, 9.27, 10.28], [0.01, 6.99, 10.55], [0.0, 11.04, 11.82], [1.5, 8.78, 12.06], [-7.69, 6.72, 12.31], [-4.9, 5.65, 12.79], [2.79, 8.15, 13.1], [-1.5, 9.34, 13.33], [1.5, 10.98, 14.14], [-5.59, 5.27, 14.38], [2.1, 7.77, 14.69], [-6.28, 6.7, 15.16], [-4.29, 4.64, 15.41], [0.0, 9.28, 15.65], [0.0, 13.3, 16.93], [1.5, 11.04, 17.17], [3.49, 8.98, 17.42], [0.69, 7.91, 17.9], [2.79, 10.41, 18.21], [-4.29, 4.7, 18.44], [-6.89, 6.34, 19.25], [0.0, 7.53, 19.49], [2.1, 10.03, 19.8], [-0.69, 8.96, 20.27], [-4.29, 6.9, 20.52], [0.0, 11.55, 20.76], [2.75, 8.69, 22.0], [-6.91, 6.46, 22.24], [-4.94, 4.39, 22.5], [0.71, 10.13, 23.12], [-5.65, 5.81, 23.31], [1.3, 6.98, 23.56], [-1.37, 8.65, 24.41], [-0.06, 9.81, 24.69], [-6.44, 5.45, 24.82], [-0.78, 11.25, 25.35], [1.06, 9.1, 25.92], [-2.78, 6.83, 25.68], [-5.51, 8.84, 6.91], [7.33, 6.78, 6.79], [3.39, 4.45, 7.08], [-2.18, 10.13, 7.66], [2.85, 5.93, 7.86], [-6.92, 7.01, 8.12], [-4.14, 8.73, 9.11], [-2.79, 9.88, 9.28], [-0.69, 12.48, 9.44], [4.93, 4.43, 10.05], [1.33, 2.36, 10.28], [-5.58, 6.99, 10.55], [2.79, 4.14, 11.82], [-4.09, 8.78, 12.06], [3.49, 6.72, 12.31], [6.28, 5.65, 12.79], [-2.79, 8.15, 13.1], [1.3, 2.44, 13.33], [4.29, 4.08, 14.14], [5.59, 5.27, 14.38], [-3.49, 7.77, 14.69], [4.9, 6.7, 15.16], [-1.5, 11.54, 15.41], [2.79, 2.38, 15.65], [2.79, 6.4, 16.93], [4.29, 4.14, 17.17], [-2.1, 8.98, 17.42], [-4.9, 7.91, 17.9], [-2.79, 10.41, 18.21], [-1.5, 11.6, 18.44], [4.29, 6.34, 19.25], [-5.59, 7.53, 19.49], [-3.49, 10.03, 19.8], [2.1, 2.06, 20.27], [6.89, 6.9, 20.52], [2.79, 4.64, 20.76], [-2.81, 8.67, 22.04], [4.27, 6.46, 22.17], [-2.14, 11.28, 22.45], [3.47, 3.14, 23.14], [5.56, 5.82, 23.22], [-4.37, 7.04, 23.6], [1.5, 1.69, 24.68], [2.87, 2.83, 24.78], [4.82, 5.47, 24.75], [2.22, 4.3, 25.44], [-4.21, 9.16, 25.91], [8.15, 6.89, 25.79], [5.67, 8.84, 6.91], [1.74, 6.78, 6.79], [-2.2, 4.45, 7.08], [0.62, 3.23, 7.66], [-2.74, 5.93, 7.86], [4.26, 7.01, 8.12], [-1.35, 1.82, 9.11], [0.0, 2.98, 9.28], [2.1, 5.57, 9.44], [-0.66, 4.43, 10.05], [4.12, 9.27, 10.28], [5.59, 6.99, 10.55], [-2.79, 4.14, 11.82], [-1.3, 1.88, 12.06], [-2.1, 6.72, 12.31], [0.69, 5.65, 12.79], [0.0, 1.25, 13.1], [4.09, 9.34, 13.33], [-1.3, 4.08, 14.14], [0.0, 5.27, 14.38], [-0.69, 0.87, 14.69], [-0.69, 6.7, 15.16], [1.3, 4.64, 15.41], [-2.79, 2.38, 15.65], [-2.79, 6.4, 16.93], [-1.3, 4.14, 17.17], [0.69, 2.08, 17.42], [6.28, 7.91, 17.9], [0.0, 3.51, 18.21], [1.3, 4.7, 18.44], [-1.3, 6.34, 19.25], [5.59, 7.53, 19.49], [-0.69, 3.13, 19.8], [4.9, 8.96, 20.27], [1.3, 6.9, 20.52], [-2.79, 4.64, 20.76], [0.03, 1.78, 22.06], [-1.34, 6.41, 22.32], [0.68, 4.36, 22.51], [-2.08, 3.13, 23.15], [-0.0, 5.78, 23.32], [6.85, 7.02, 23.53], [4.02, 8.7, 24.36], [-3.01, 2.91, 24.64], [-0.66, 5.41, 24.89], [-3.67, 4.44, 25.15], [-2.1, 2.23, 26.04], [2.75, 6.85, 25.78], [-7.36, 6.65, 46.25], [1.02, 8.96, 46.96], [3.12, 9.67, 45.78], [-5.26, 5.39, 45.68], [7.31, 6.24, 43.26], [-1.08, 8.8, 43.33], [1.02, 9.65, 42.16], [1.02, 12.21, 42.18], [-7.36, 6.2, 39.8], [1.02, 8.76, 39.78], [3.12, 9.65, 38.63], [-5.27, 5.31, 38.65], [7.31, 6.2, 36.27], [-1.08, 8.76, 36.25], [1.02, 9.65, 35.1], [1.02, 12.21, 35.12], [-7.36, 6.2, 32.74], [1.02, 8.76, 32.72], [3.12, 9.64, 31.5], [-5.27, 5.29, 31.67], [7.26, 6.05, 29.36], [-1.24, 8.9, 28.97], [1.01, 9.8, 28.07], [1.0, 12.27, 28.22], [-3.17, 6.65, 46.25], [5.21, 8.96, 46.96], [-1.08, 2.77, 45.78], [-1.07, 5.39, 45.68], [-5.27, 6.24, 43.26], [3.12, 8.8, 43.33], [-3.17, 2.75, 42.16], [-3.17, 5.31, 42.18], [-3.17, 6.2, 39.8], [5.21, 8.76, 39.78], [-1.08, 2.75, 38.63], [-1.08, 5.31, 38.65], [-5.27, 6.2, 36.27], [3.12, 8.76, 36.25], [-3.17, 2.75, 35.1], [-3.17, 5.31, 35.12], [-3.17, 6.2, 32.74], [5.21, 8.76, 32.72], [-1.09, 2.74, 31.59], [-1.07, 5.3, 31.66], [-5.3, 6.2, 29.28], [3.19, 8.82, 29.03], [-2.96, 2.85, 28.11], [-3.15, 5.32, 28.35], [5.21, 6.65, 46.25], [-3.17, 8.96, 46.96], [-1.08, 9.67, 45.78], [-1.07, 12.29, 45.68], [3.12, 6.24, 43.26], [-5.27, 8.8, 43.33], [-3.17, 9.65, 42.16], [5.21, 5.31, 42.18], [5.21, 6.2, 39.8], [-3.17, 8.76, 39.78], [-1.08, 9.65, 38.63], [-1.08, 12.21, 38.65], [3.12, 6.2, 36.27], [-5.27, 8.76, 36.25], [-3.17, 9.65, 35.1], [5.21, 5.31, 35.12], [5.21, 6.2, 32.74], [-3.17, 8.76, 32.72], [-1.09, 9.58, 31.47], [-1.09, 12.13, 31.72], [3.19, 6.25, 29.4], [-5.25, 8.82, 29.14], [-3.37, 10.05, 27.86], [5.2, 5.63, 27.97], [1.02, 6.65, 46.25], [1.02, 2.05, 46.96], [3.12, 2.77, 45.78], [3.12, 5.39, 45.68], [-1.08, 6.24, 43.26], [-1.08, 1.89, 43.33], [1.02, 2.75, 42.16], [1.02, 5.31, 42.18], [1.02, 6.2, 39.8], [1.02, 1.86, 39.78], [3.12, 2.75, 38.63], [3.12, 5.31, 38.65], [-1.08, 6.2, 36.27], [-1.08, 1.86, 36.25], [1.02, 2.75, 35.1], [1.02, 5.31, 35.12], [1.02, 6.2, 32.74], [1.02, 1.86, 32.72], [3.13, 2.7, 31.57], [3.12, 5.26, 31.69], [-1.1, 6.35, 29.34], [-0.94, 1.79, 29.21], [1.05, 3.2, 28.6], [1.03, 5.6, 28.21]], "largest_force_eV_per_A": 0.044}, "run_times": ["structure search with the learned potential PET-MAD and D3 (240 atoms): 632 s on 16 vCPUs (Intel Xeon).", "r²SCAN+rVV10 potentials and edges of a bulk crystal in our DFT code, 2 runs (4 to 12 atoms): 5 to 6 s each on 16 vCPUs (AMD EPYC, Intel Xeon).", "HSE06 band edges of a bulk crystal in our DFT code, 2 runs (4 to 12 atoms): 9 to 23 s each on 16 vCPUs (AMD EPYC, Intel Xeon).", "r²SCAN+rVV10 relaxation of a slab in our DFT code, 3 runs (96 to 240 atoms): 169 to 1,181 s each on 16 vCPUs (Intel Xeon).", "r²SCAN+rVV10 single point of a slab in our DFT code, 3 runs (96 to 240 atoms): 59 to 305 s each on 16 vCPUs (AMD EPYC, Intel Xeon)."]}